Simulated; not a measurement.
{"formula": "Nb7Mn6", "space_group": "R-3m", "property": "magnetic ground state among collinear orders", "method": {"name": "r²SCAN", "program": "dft", "known_error": "On metals of V to Ni other than oxides and halides in our tests, it told rightly whether a magnet has a net moment or is an antiferromagnet in 82 of 96, made strong magnets' net moments 14% too large on average, and gave moments to 13 of 22 that have no magnetic order. Its competing phases and elements may have used any of our builds. Put on one zero, their energies agreed within 0.13 meV per atom in nine of ten, but about one magnetic run in fifty ended in another state."}, "notes": ["The moments are spins alone, and a site's is that within a sphere whose radius is about 0.4 of its atom's shortest bond.", "A label such as Nb1 counts that element's sites, in the structure's order.", "Plain r²SCAN's moments in the antiferromagnetic metals that we tested were about right where the measured ones are large, but 1 to 2 μB too high where those are about 2 μB or less. Plain r²SCAN also gives moments, small or large, to many metals that have no magnetic order."], "caution": "Some of these results are doubtful; see the notes after them.", "structure": {"cell": {"a": 5.076, "c": 27.417}, "sites": [["Nb", "3a", 0, 0, 0], ["Nb", "6c", 0, 0, 0.1632], ["Nb", "6c", 0, 0, 0.3528], ["Nb", "6c", 0, 0, 0.4542], ["Mn", "18h", 0.162, 0.838, 0.7437]], "relaxed_in": "r²SCAN", "starting_structure": "a guess, made by putting other elements into another crystal's structure, and relaxing or resizing it with learned potentials"}, "values": {"magnetic_order": "antiferromagnetic", "kind_of_order_is_decided_in_this_method": true, "net_moment_μB_per_formula_unit": 0.0, "site_moments_μB": {"Nb1": [0.45, -0.45], "Nb2": [0.37, -0.37], "Nb3": [0.16, -0.16], "Nb4": [0.07, -0.07], "Mn": [2.83, -2.83, 2.78, -2.78]}, "list_of_orders": [{"order": "the ground state's order (spins opposed in 2/3 of the Mn–Mn pairs at 2.49 Å, none at 4.36 Å and 1/3 at 4.83 Å)", "energy_meV_per_magnetic_atom": -19.2}, {"order": "parallel spins on Mn with Nb2 and Nb3 opposed", "energy_meV_per_magnetic_atom": 0}, {"order": "spins opposed in 2/3 of the Mn–Mn pairs at 2.49 Å, all at 4.36 Å and 2/3 at 4.83 Å", "energy_meV_per_magnetic_atom": 12.4}, {"order": "spins opposed in none of the Mn–Mn pairs at 2.49 Å, all at 4.36 Å and none at 4.83 Å", "energy_meV_per_magnetic_atom": 22}]}, "ground_state": {"method": "r²SCAN", "program": "dft", "energy_above_hull_meV_per_atom": 27}, "notes_on_the_results": {"notes": ["By their coarse meshes of k-points, the list's energies can be several meV off.", "Spins are opposed in 2/3 of the Mn–Mn pairs at 2.47 Å and in none at 2.61 Å.", "This is the lowest state found from 20 collinear starts. The list's distances and energies, per Mn, are from rougher runs with fewer k-points, on the structure relaxed from parallel spins. With the two compared states relaxed and with the full k-points, this state lies 55 meV per Mn below the state whose large Mn spins are parallel. The list leaves out further states, from +23 up.", "In its magnetic order, a distortion strains the crystal by up to 1.1% and shifts atoms by up to 0.04 Å, which is averaged out in the structure that is given."]}}